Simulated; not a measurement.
{"property": "nucleation of a metal on a surface: a small cluster, flat against heaped", "metal": "W", "atoms": 4, "substrate": "bare ZrN(100)", "series": ["W clusters on bare ZrN(100), by the number of atoms", "Clusters of 4 atoms on bare ZrN(100), by the metal", "Clusters of 4 W atoms, by the substrate"], "slab": "The slab was cut from the bulk crystal, with 4 atomic layers. The lowest 2 are held at the bulk's places. Its cell has 104 atoms. ", "method": "Plane-wave PAW DFT, with a dipole correction, a 3×3 k-mesh and 0.15 eV of Gaussian smearing, from which the energies are extrapolated to none. r²SCAN+rVV10 (cutoff 510 eV) chose the structures. RPBE (510 eV) and PBEsol (510 eV) relaxed those again wherever they give a value, with no wider search. All are on r²SCAN+rVV10's lattice. In the DFT code each final energy had a search for lower electronic states with collinear spins, which doesn't try every magnetic order. There is no spin–orbit, zero-point or thermal term, and no vibrations were calculated. The free atom is in each method's lowest state, which needn't be the real atom's.", "search": "The learned potentials PET-MAD-S v1.6.0 and PET-OMat-S v1.0.0 (with D3) and a third one relaxed 470 random, grown and altered starts, and any that split or came within 4.3 Å of its periodic image was dropped. r²SCAN+rVV10 at 450 eV on a 2×2 k-mesh shifted off Γ began to relax 16 of their low structures, and went on with 5, of which 4 had the full settings. A potential also chose some of the relaxations' steps, but every structure here ends on DFT's own forces (at most 0.06 eV/Å, or 0.08 in the other relaxed methods).", "definitions": "A cluster is heaped if an atom sits on top of others, or stands over 1.2 Å above one and clearly further from the slab, so an upright one counts. Any other is called flat, and can be tilted, puckered or even three-dimensional. Either may be a saddle. One under which a bond of the slab has parted counts apart, as reacted. Reactions, alloying and defects weren't searched for. But for their difference, the energies are of the lower of flat and heaped, and a positive binding is a gain.", "known_errors": "This method missed our own marks against measurements. In r²SCAN+rVV10, dimers' binding on metals had a median error of 47% (0.09 eV; always guessing the measured median gives 34%), too strong in 6 of 14, with the right sign in 10 of 11 changes over 0.1 eV. Lone atoms' binding, nearly all on metals, had a median error of 26% (0.53 eV; always guessing the measured median gives 15%), too strong in 21 of 26, with the right sign in 48 of 62 changes over 0.1 eV. Whether the flat cluster of six is the lower gave the observed wetting in 50 of 59 pairs, and wrongly said 'wets' in 9 and 'does not wet' in 0, while guessing that metals alone are wetted gets 50. No nitride, silica or passivated face was among these. A search of twice the effort from another seed, on 25 random pairs of this sort, ended over 0.1 eV lower for 8 of 129 structures and as much higher for 1 (by at most 1.2 eV, or 11% of that one's binding against free atoms). It found 6 forms that the first hadn't, and missed 3. With a denser mesh (and a metal one layer thicker) or a wider sheet, the binding per atom of 12 clusters of four against free atoms moved by at most 0.09 eV (2%). Heaped less flat moved by at most 0.11 eV (10% of its mean size), but for one case whose new search missed the lowest heap, by 2.0 eV.", "doubts": ["Some of these results are doubtful; see the notes after them."], "energies_eV": {"heaped less flat, for the whole cluster (positive if flat is lower)": {"r²SCAN+rVV10": 2.08, "RPBE": 1.49, "PBEsol": 2.41}, "binding per atom, against lone adatoms": {"r²SCAN+rVV10": 1.83, "RPBE": 1.77, "PBEsol": 1.96}, "binding of the last atom, against a lone adatom": {"r²SCAN+rVV10": 3.46, "RPBE": 3.25, "PBEsol": 3.56}, "energy per atom over the bulk metal": {"r²SCAN+rVV10": 2.44, "RPBE": 2.36, "PBEsol": 2.39}, "binding per atom, against free atoms": {"r²SCAN+rVV10": 5.91, "RPBE": 5.3, "PBEsol": 6.76}, "binding against two clusters, of 2 and 2 atoms": {"r²SCAN+rVV10": 3.39, "RPBE": 2.99, "PBEsol": 3.3}}, "agreement_on_the_sign": {"heaped less flat, for the whole cluster (positive if flat is lower)": "all 3 methods agree", "binding per atom, against lone adatoms": "all 3 methods agree"}, "structures_in_r²SCAN+rVV10": {"surface_cell_ang": [[11.67, 0.0], [0.0, 11.67]], "flat": {"shape": "planar", "raised_atoms": 0, "distances_between_neighbours_ang": [2.5, 2.5, 2.5, 2.5, 3.25], "each_atom's_nearest_in_the_slab_ang": ["N 2.08", "N 2.08", "N 2.01", "N 2.01"], "heights_over_the_clean_slab's_highest_atom_but_H_ang": [1.9, 1.9, 1.81, 1.81], "largest_move_of_a_slab_atom_but_H_ang": 0.16, "bader_charge_e": -0.4, "atoms'_Hirshfeld_moments_muB": [1.0, 1.0, 0.9, 0.9], "moment_of_the_cell_muB": 4.2, "work_function_eV": 3.85, "binding_within_the_cluster_lifted_off_and_frozen_eV": 11.34, "binding_of_that_frozen_cluster_to_the_slab_eV": 12.3, "distance_to_its_periodic_image_ang": 8.0, "atoms_from_its_middle_ang": ["W 0.32 -1.59 0.05", "W -0.32 1.59 0.05", "W -1.86 -0.38 -0.05", "W 1.86 0.38 -0.05"], "nearest_slab_atoms_ang": ["N -2.25 -0.45 -2.01", "N 2.25 0.45 -2.01", "N 0.45 -2.25 -1.93", "N -0.45 2.25 -1.93", "Zr 0.00 0.00 -2.11", "Zr -1.85 -2.78 -1.88", "Zr 1.85 2.78 -1.88", "Zr 2.78 -1.84 -1.88", "Zr -2.78 1.85 -1.88", "Zr -4.53 -0.92 -1.92", "Zr 4.53 0.92 -1.92"]}, "heaped": {"shape": "three-dimensional", "raised_atoms": 2, "distances_between_neighbours_ang": [2.37, 2.44, 2.44, 2.45, 2.45, 3.07], "each_atom's_nearest_in_the_slab_ang": ["N 2.09", "Zr 3.34", "Zr 3.34", "N 2.09"], "heights_over_the_clean_slab's_highest_atom_but_H_ang": [1.9, 3.39, 3.39, 1.9], "largest_move_of_a_slab_atom_but_H_ang": 0.23, "bader_charge_e": -0.99, "atoms'_Hirshfeld_moments_muB": [0.6, 0.4, 0.4, 0.6], "moment_of_the_cell_muB": 2.3, "work_function_eV": 3.53, "binding_within_the_cluster_lifted_off_and_frozen_eV": 12.35, "binding_of_that_frozen_cluster_to_the_slab_eV": 9.21, "distance_to_its_periodic_image_ang": 9.3, "atoms_from_its_middle_ang": ["W -0.85 -1.28 -0.74", "W 0.99 -0.66 0.74", "W -0.99 0.66 0.74", "W 0.85 1.28 -0.74"], "nearest_slab_atoms_ang": ["N -0.92 -1.37 -2.83", "N 0.92 1.37 -2.83", "Zr 1.38 -0.92 -2.56", "Zr -1.38 0.92 -2.56", "Zr -0.44 -3.61 -2.64", "Zr 0.44 3.61 -2.64", "Zr 3.16 1.80 -2.65", "Zr -3.16 -1.80 -2.65"]}}, "lone_adatom": {"binding_against_the_free_atom_eV": {"r²SCAN+rVV10": 4.08, "RPBE": 3.53, "PBEsol": 4.79}, "in_r²SCAN+rVV10": {"each_atom's_nearest_in_the_slab_ang": ["N 1.94"], "heights_over_the_clean_slab's_highest_atom_but_H_ang": [1.72], "largest_move_of_a_slab_atom_but_H_ang": 0.22, "bader_charge_e": -0.58, "atoms'_Hirshfeld_moments_muB": [0.0], "moment_of_the_cell_muB": 0.0, "work_function_eV": 2.49}}, "free_atom's_unpaired_electrons": {"r²SCAN+rVV10": 6.0, "RPBE": 6.0, "PBEsol": 6.0}, "bulk_metal_cohesive_energy_eV": {"r²SCAN+rVV10": 8.35, "RPBE": 7.66, "PBEsol": 9.14}, "clean_slab_in_r²SCAN+rVV10": {"work_function_eV": 2.29}, "other_runs": "Those of the lone adatom, the clean slab and the other references are in this pair's record of two atoms, and each smaller cluster's in its own.", "notes_on_the_results": {"doubts": ["The program questioned the state or energy of the heaped cluster in RPBE (density_in_vacuum)."]}, "run_times": ["relaxations with a learned potential, and not DFT, 5 runs (108 atoms): 1 to 18 s each on one shared H100.", "search for a cluster's structures on the learned potential PET-MAD-S v1.6.0 (108 atoms): 419 s on 8 vCPUs (AMD EPYC).", "search for a cluster's structures on the learned potential PET-OMat-S v1.0.0 (108 atoms): 367 s on 8 vCPUs (Intel Xeon).", "r²SCAN+rVV10 points of a first look at a cluster, in the DFT code, 8 runs (108 atoms): 135 to 638 s each on 16 vCPUs (AMD EPYC, Intel Xeon, Intel Xeon 6975P-C).", "r²SCAN+rVV10 points of a first look at a cluster (first steps chosen on PET-MAD-S v1.6.0, corrected to them), in the DFT code, 4 runs (108 atoms): 149 to 905 s each on 16 vCPUs (AMD EPYC, Intel Xeon, Intel Xeon 6975P-C).", "r²SCAN+rVV10 points of a first look at a cluster (first steps chosen on PET-OMat-S v1.0.0, corrected to them), in the DFT code, 4 runs (108 atoms): 177 to 312 s each on 16 vCPUs (AMD EPYC, Intel Xeon, Intel Xeon 6975P-C).", "r²SCAN+rVV10 points that relax a cluster (first steps chosen on PET-MAD-S v1.6.0, corrected to them), in the DFT code, 3 runs (108 atoms): 83 to 758 s each on 16 vCPUs (AMD EPYC, Intel Xeon 6975P-C).", "r²SCAN+rVV10 points that relax a cluster (first steps chosen on PET-OMat-S v1.0.0, corrected to them), in the DFT code (108 atoms): 268 s on 16 vCPUs (Intel Xeon).", "r²SCAN+rVV10 points that relax a cluster, with the search for lower states (first steps chosen on PET-MAD-S v1.6.0, corrected to them), in the DFT code, 3 runs (108 atoms): 777 to 2,283 s each on 32 vCPUs (AMD EPYC, AMD EPYC 9755, Intel Xeon).", "r²SCAN+rVV10 points that relax a cluster, with the search for lower states (first steps chosen on PET-OMat-S v1.0.0, corrected to them), in the DFT code (108 atoms): 2,354 s on 32 vCPUs (Intel Xeon).", "RPBE points that relax a cluster, with the search for lower states (first steps chosen on PET-MAD-S v1.6.0, corrected to them), in the DFT code (108 atoms): 1,294 s on 32 vCPUs (Intel Xeon).", "PBEsol points that relax a cluster, with the search for lower states (first steps chosen on PET-MAD-S v1.6.0, corrected to them), in the DFT code (108 atoms): 1,644 s on 32 vCPUs (AMD EPYC 9755).", "r²SCAN+rVV10 single points of a cluster lifted off its slab, with the search for lower states, in the DFT code, 2 runs (4 atoms): 365 to 1,022 s each on 8 vCPUs (AMD EPYC 9755).", "RPBE points that relax a cluster, with the search for lower states (first steps chosen on PET-OMat-S v1.0.0, corrected to them), in the DFT code (108 atoms): 1,332 s on 32 vCPUs (Intel Xeon).", "PBEsol points that relax a cluster, with the search for lower states (first steps chosen on PET-OMat-S v1.0.0, corrected to them), in the DFT code (108 atoms): 2,094 s on 32 vCPUs (AMD EPYC 9755)."]}